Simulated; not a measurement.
{"formula": "W3IrB3", "space_group": "Cmcm", "property": "Bader charges", "method": {"name": "r²SCAN, with Bader's analysis of the density", "program": "our DFT code", "known_error": "In our tests on over 100 crystals, our DFT code's and VASP's mean charges of an element differed by 0.01 e in the median, and by about 0.3 e at most, in perchlorates, where our DFT code's match a calculation with all the electrons."}, "notes": ["Sites are numbered by element in the order of the structure's list, and are given only where an element's atoms differ by 0.05 e or more.", "A Bader charge is not an oxidation state: in a salt it's usually smaller, and in an alloy it also counts how the atoms share the space.", "Our own script averages the atoms' charges, and gives any maximum of the density on a bond between two like atoms of a non-metal or metalloid to those atoms.", "Electrons between the atoms, as in an electride, count as an atom's unless the density has a maximum there.", "The values leave out spin–orbit coupling."], "structure": {"cell": {"a": 3.209, "b": 8.648, "c": 11.154}, "sites": [["W", "4c", 0, 0.0006, 0.25], ["W", "8f", 0, 0.2845, 0.6154], ["Ir", "4a", 0, 0, 0], ["B", "4c", 0, 0.2927, 0.25], ["B", "8f", 0, 0.4085, 0.1119]], "relaxed_in": "r²SCAN", "starting_structure": "a guess, made by putting other elements into another crystal's structure, and relaxing or resizing it with learned potentials"}, "values": {"mean_charges_e": {"W": 0.94, "Ir": -1.0, "B": -0.61}, "charges_of_unlike_sites_e": {"B1": -0.8, "B2": -0.51}, "mean_basin_volumes_Å3": {"W": 12.9, "Ir": 15.8, "B": 7.6}}, "ground_state": {"method": "r²SCAN", "program": "our DFT code", "energy_above_hull_meV_per_atom": 55, "magnetic_order": "none"}, "run_times": {"this_property": ["Our DFT code, r²SCAN single point with Bader charges (14 atoms, 576 k-points): 19 s on 16 vCPUs (AMD EPYC)."]}}